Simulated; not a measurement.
{"formula": "Sc4RhIn12", "space_group": "Im-3m", "property": "Bader charges", "method": {"name": "r²SCAN, with Bader's analysis of the density", "program": "our DFT code", "known_error": "In our tests on over 100 crystals, our DFT code's and VASP's mean charges of an element differed by 0.01 e in the median, and by about 0.3 e at most, in perchlorates, where our DFT code's match a calculation with all the electrons."}, "notes": ["Sites are numbered by element in the order of the structure's list, and are given only where an element's atoms differ by 0.05 e or more.", "A Bader charge is not an oxidation state: in a salt it's usually smaller, and in an alloy it also counts how the atoms share the space.", "Our own script averages the atoms' charges, and gives any maximum of the density on a bond between two like atoms of a non-metal or metalloid to those atoms.", "Electrons between the atoms, as in an electride, count as an atom's unless the density has a maximum there."], "values": {"mean_charges_e": {"Sc": 1.41, "Rh": -1.0, "In": -0.39}, "charges_of_unlike_sites_e": {"In1": -0.47, "In2": -0.3}, "mean_basin_volumes_Å3": {"Sc": 14.0, "Rh": 21.1, "In": 25.5}}, "structure": {"cell": {"a": 9.154}, "sites": [["Sc", "8c", 0.25, 0.25, 0.25], ["Rh", "2a", 0, 0, 0], ["In", "12d", 0.25, 0, 0.5], ["In", "12e", 0.2813, 0, 0]], "relaxed_in": "r²SCAN", "starting_structure": "a guess, made by putting other elements into a known structure and scaling its cell"}, "ground_state": {"method": "r²SCAN", "program": "our DFT code", "energy_above_hull_meV_per_atom": 76, "magnetic_order": "none"}, "run_times": {"this_property": ["Our DFT code, r²SCAN single point with Bader charges (17 atoms, 9×9×9 k-mesh): 17 s on 16 vCPUs (AMD EPYC)."]}}